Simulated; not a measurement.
{"film": "amorphous Sn–Zn oxide (Sn:Zn = 1:2)", "defect": "an oxygen vacancy", "series": "Oxygen vacancies in amorphous Sn–Zn oxide (Sn:Zn = 1:2), from site to site", "method": "Plane-wave PAW DFT in our DFT code, at the one k-point (¼, ¼, ¼) and at the film's own fixed lattice. r²SCAN found the structures, with the middle of a smooth cutoff at 330 eV in the searches and then at 540 eV. HSE06, DD-PBE0 and HISS are single points at those structures, at 510 eV. DD-PBE0 has 1/ε∞ = 0.269 of exact exchange, by the film's calculated ε∞, and HISS is a double range-separated hybrid. An even number of electrons was relaxed without spin, and then tested for a lower magnetic state in r²SCAN, but in the hybrids only at saddles with a narrow gap. \"HSE06, relaxed\" is no single point, but has each structure converged again in HSE06. At each charge DFT relaxed starting structures about the site, and for a full shell that stayed there a learned potential proposed more. The lowest form at the site was taken, which needn't be the lowest in the cell. Where hops were searched, it then settled, step by step, into any lower minimum that it reaches with its electrons kept, either over less than 0.2 eV or, if that minimum is no hop away, by a way no higher than its lowest hop. Values are for the settled form unless they say otherwise. A vacancy lies at that O site of the perfect film which is left over when all O are matched to those by the least movement, so it can move while trapped electrons stay on some of the same metals. An ionised one often settles at another site, and its main level then includes that move. Annealing, which wasn't done, would let an ionised one find lower sites and the glass close up further about it, and so raise its levels. Where no other start held two electrons, some moved metals or an O by 1 to 3 Å to make room for them, and how fast such a form arises is unknown. A hop moves an O or H by over 1.5 Å to another site, or changes what an H is bonded to. It keeps any trapped electrons at every minimum and saddle on its way, and in r²SCAN has a barrier back of at least 0.15 eV. Its barrier is r²SCAN's highest saddle over the start, with no zero-point energy or correction for images. Where it has several, those within 0.1 eV of that one were tested too, and some lower ones, as where its prefactor is large. Its rate adds the waiting time over any of them that lengthens the wait by a quarter or more in some method. An untested one may still be the slowest. A rate is along that one way, and counts no time in any minimum but the start. A hop's end may fall further. A single hop may be undone, so these aren't the activation energies of diffusion. Climbing-image nudged elastic bands (NEBs) ran towards the likeliest neighbouring minima. A saddle was sought at each hump, and any that converged was relaxed down both sides, until saddles, or NEBs with no hump, joined the two ends, or a few rounds had run. The lowest hops found are given, with each sort of end in turn. Rates are from harmonic transition-state theory with quantum modes and no thermal expansion, times Skodje and Truhlar's tunnelling factor for a parabolic barrier. A prefactor is one saddle's rate divided by exp(−barrier/kT), so it includes the zero-point energy, which the barrier leaves out. Every method's rate has r²SCAN's prefactor, in which any other mode within 15 cm⁻¹ of zero counts as 15. The modes are the whole cell's, at the lower cutoff. Structures and charges are r²SCAN's. A metal counts as bonded to O and to H within 2.6 and 2.35 Å for Sn and 2.5 and 2.25 Å for Zn. A bond to O is broken or made if it passes that by 0.15 Å on both sides. Coordinates are in Å from the O, the vacant site, the H or the middle of two H.", "film's_making": "The film is modelled by 6 cubic and periodic cells of 154 atoms, with no surface and no hydrogen of their own. They're fully oxidised (Sn at +4, Zn at +2), so no cation dopes them, and they have no carriers. A learned potential cooled each from a melt, at 30 K/ps from 1,900 to 700 K, at no pressure. Its cations began mixed at random, and cells so small can't show whether they would separate. 1 more of this film's cells was dropped for beginning to crystallise. r²SCAN relaxed the cells to zero pressure, though a cube keeps a shear stress, mostly of 1 to 2 GPa, and aged them: it put a vacancy (neutral, and +2) or a proton at each O, or a hydride beside each metal atom, relaxed, undid that and relaxed again, and kept forms that were over 0.04 eV lower with no O–O or metal–metal bond. A wider search can still find lower ones. A sputtered or ALD film isn't made so, and its structure may differ.", "known_errors": "A random sample of defects was repeated, across some tens of amorphous oxides of In or Sn with various other cations. At the same structures, 55 r²SCAN barriers differed in VASP by 0.04 eV (root mean square; 5% of their mean). Against the RPA at the same structures, 227 barriers differed by 14% of their mean in r²SCAN, 8% in HSE06, 7% in DD-PBE0 and 18% in HISS (root mean squares). On average r²SCAN's were 7% lower, and HISS's 7% higher. The following tests are of the same methods in amorphous In–Ga–Zn oxides, and not in this film. At 34 sites r²SCAN's search was repeated with twice the effort and another seed. Of their 50 lowest barriers, 37 stayed within 0.05 eV. The rest moved by a median of 24%, and three several-fold, mostly as the defect began in another form. At the full cutoff and with opposite finite differences, 12 hops' r²SCAN prefactors moved by 0.08 of a decade (root mean square; 20%), but the harmonic approximation itself wasn't tested. Converged again in cells eight times as large, in r²SCAN at the lower cutoff, 61 barriers moved by 0.10 eV (root mean square; 12% of their mean), and most where the defect rearranges the film widely. Nine more had saddles whose filled level lay over r²SCAN's conduction edge or within 0.3 eV of it, and at least four of those ionised. Even with their electrons kept at the defect, the nine fell by 25% on average (17% in HSE06 at those structures), and two by over 75%. ", "lab_check": "Nothing that this method gives for defects in this film has been checked against measurements. Against six measured amorphous oxides with Sn or Mg, HSE06's gaps were on average 31% too narrow, and HISS's and DD-PBE0's 12 and 15% off (root mean squares). What follows is of the same method in oxides of In, Ga and Zn alone. We found no measured barrier or rate that is known to be this defect's, so these values are unchecked. Models of films' anneals and transistors' drift that were built on like calculations have missed their tests against measurements.", "cell": {"atoms": "Sn22 Zn44 O88", "side_Å": 12.36, "film's_density_g/cm³": 5.98}, "site": "cell 1, site 134 (Sn2Zn2), an O that was chosen at random, apart from its cell's others", "charges": [{"charge": "+2", "start": {"vacant_O_site_in_the_perfect_film": {"its_metals_(and_how_many_O_each_has)": "Zn at 1.95 Å (5 O), Sn at 2.00 Å (5 O), Sn at 2.12 Å (6 O), Zn at 2.46 Å (5 O)", "Bader_charge_e": -1.3, "electron's_potential_energy_over_the_mean_at_O_eV": -0.25}}, "search": "11 relaxations at neighbouring places, 23 NEBs and 19 saddles", "hops": [{"hop": "the vacancy moves", "saddles_on_the_way": 3, "film's_change": {"furthest_move": "O by 2.48 Å", "move_over_0.5_Å": "10 O, 6 Zn and 1 Sn", "bonds_broken": "4 Sn–O and 8 Zn–O", "bonds_made": "2 Sn–O and 10 Zn–O"}, "saddle": {"its_unstable_mode_moves_most": "O", "moving_O's_metals": "Zn at 1.89 Å (4 O), Zn at 1.95 Å (4 O), Sn at 1.99 Å (5 O)", "atoms_within_3.5_Å_of_the_moving_O_xyz": "O 0.00 0.00 0.00; Zn -1.47 1.05 -0.56; Zn 0.68 0.90 1.59; Sn 1.55 -0.86 -0.89; O -1.07 1.97 1.32; O 0.46 -0.82 -2.58; O 2.78 0.37 0.08; O 1.02 -2.62 -0.07; O 1.50 -0.65 2.56; O -2.53 -1.96 0.74; Sn -0.93 -3.18 0.36; O -1.07 2.85 -1.39; O -3.07 0.55 -1.45", "imaginary_wavenumber_cm⁻¹": 47}, "end": {"metals_about_the_emptied_site": "Sn2Zn2"}, "end_over_the_start_eV": {"r²SCAN": 0.05, "HSE06": -0.01, "DD-PBE0": -0.01, "HISS": 0.04, "HSE06, relaxed": 0.0}, "barrier_eV": {"r²SCAN": 0.72, "HSE06": 0.6, "DD-PBE0": 0.59, "HISS": 0.58}, "barrier's_range_across_methods": {"eV": 0.14, "percent_of_their_mean": 22}, "zero-point_change_eV": 0.0, "other_saddles_that_slow_it": [{"over_r²SCAN's_highest_eV": {"r²SCAN": -0.04, "HSE06": -0.07, "DD-PBE0": -0.08, "HISS": -0.13}, "imaginary_wavenumber_cm⁻¹": 80, "zero-point_change_eV": 0.03, "prefactor_THz": {"100 °C": 0.045, "250 °C": 0.05, "400 °C": 0.052}}], "rates": {"100 °C": {"prefactor_THz": 0.21, "log10_of_the_rate_per_second": {"r²SCAN": 1.2, "HSE06": 3.1, "DD-PBE0": 3.2, "HISS": 3.4}, "range_in_decades": 2.2}, "250 °C": {"prefactor_THz": 0.21, "log10_of_the_rate_per_second": {"r²SCAN": 4.0, "HSE06": 5.3, "DD-PBE0": 5.4, "HISS": 5.6}, "range_in_decades": 1.6}, "400 °C": {"prefactor_THz": 0.21, "log10_of_the_rate_per_second": {"r²SCAN": 5.5, "HSE06": 6.5, "DD-PBE0": 6.6, "HISS": 6.8}, "range_in_decades": 1.3}}, "notes": ["At the saddle, a run in relaxed HSE06 failed.", "Its rates count the other saddle given too, while the barrier and the prefactor beside them are those of r²SCAN's highest alone. A height over it is from single points at both saddles, as the search left them, with spin tested only at a narrow gap."]}, {"hop": "the vacancy moves", "saddles_on_the_way": 2, "at_the_highest": "a rearrangement on the way", "film's_change": {"furthest_move": "O by 1.65 Å", "move_over_0.5_Å": "4 O, 5 Zn and 1 Sn", "bonds_broken": "1 Sn–O and 5 Zn–O", "bonds_made": "1 Sn–O and 8 Zn–O"}, "saddle": {"its_unstable_mode_moves_most": "O", "moving_O's_metals": "Zn at 1.89 Å (5 O), Sn at 1.97 Å (5 O)", "atoms_within_3.5_Å_of_the_moving_O_xyz": "O 0.00 0.00 0.00; Zn -1.23 0.06 -1.44; Sn 1.29 -1.46 -0.23; O 0.69 -1.94 -2.04; O 1.64 -1.82 1.71; Zn 0.61 2.66 -1.30; O -1.10 2.12 -1.90; Zn -2.57 -0.85 1.81; O 3.18 -0.78 -0.62; Zn 0.35 -1.48 3.02; O -2.02 -2.19 -1.62", "imaginary_wavenumber_cm⁻¹": 65}, "end": {"metals_about_the_emptied_site": "SnZn2"}, "end_over_the_start_eV": {"r²SCAN": 0.63, "HSE06": 0.5, "DD-PBE0": 0.47, "HISS": 0.34, "HSE06, relaxed": 0.51}, "barrier_eV": {"r²SCAN": 0.82, "HSE06": 0.66, "DD-PBE0": 0.64, "HISS": 0.49, "HSE06, relaxed": 0.67}, "barrier's_range_across_methods": {"eV": 0.33, "percent_of_their_mean": 50}, "zero-point_change_eV": 0.09, "rates": {"100 °C": {"prefactor_THz": 0.0028, "log10_of_the_rate_per_second": {"r²SCAN": -1.7, "HSE06": 0.5, "DD-PBE0": 0.9, "HISS": 2.8, "HSE06, relaxed": 0.4}, "range_in_decades": 4.5}, "250 °C": {"prefactor_THz": 0.004, "log10_of_the_rate_per_second": {"r²SCAN": 1.7, "HSE06": 3.2, "DD-PBE0": 3.5, "HISS": 4.9, "HSE06, relaxed": 3.1}, "range_in_decades": 3.2}, "400 °C": {"prefactor_THz": 0.0047, "log10_of_the_rate_per_second": {"r²SCAN": 3.5, "HSE06": 4.7, "DD-PBE0": 4.9, "HISS": 6.0, "HSE06, relaxed": 4.6}, "range_in_decades": 2.5}}}, {"hop": "the vacancy moves", "saddles_on_the_way": 2, "film's_change": {"furthest_move": "O by 2.52 Å", "move_over_0.5_Å": "6 O, 3 Zn and 1 Sn", "bonds_broken": "3 Sn–O and 4 Zn–O", "bonds_made": "2 Sn–O and 7 Zn–O"}, "saddle": {"its_unstable_mode_moves_most": "O", "moving_O's_metals": "Zn at 1.86 Å (5 O), Sn at 1.98 Å (5 O)", "atoms_within_3.5_Å_of_the_moving_O_xyz": "O 0.00 0.00 0.00; Zn 1.47 -0.82 0.79; Sn -1.53 1.11 0.61; O -2.33 0.64 -1.18; O -1.16 0.41 2.52; O 1.92 -1.84 -0.97; Zn -0.95 0.76 -2.57; Sn 0.13 -2.54 -1.40; O -0.24 -1.11 -2.83; O -0.82 2.95 0.17; O 2.00 -0.04 2.54; O -1.73 -2.69 -0.83; O -2.90 -1.27 1.13; Zn 0.64 1.16 3.12; Sn -1.51 -1.77 2.59", "imaginary_wavenumber_cm⁻¹": 96}, "end": {"metals_about_the_emptied_site": "Sn2Zn"}, "end_over_the_start_eV": {"r²SCAN": 0.07, "HSE06": 0.0, "DD-PBE0": 0.01, "HISS": 0.07, "HSE06, relaxed": 0.0}, "barrier_eV": {"r²SCAN": 0.85, "HSE06": 0.85, "DD-PBE0": 0.86, "HISS": 0.95, "HSE06, relaxed": 0.82}, "barrier's_range_across_methods": {"eV": 0.13, "percent_of_their_mean": 16}, "zero-point_change_eV": -0.03, "rates": {"100 °C": {"prefactor_THz": 15.0, "log10_of_the_rate_per_second": {"r²SCAN": 1.6, "HSE06": 1.7, "DD-PBE0": 1.6, "HISS": 0.3, "HSE06, relaxed": 2.2}, "range_in_decades": 1.8}, "250 °C": {"prefactor_THz": 14.0, "log10_of_the_rate_per_second": {"r²SCAN": 4.9, "HSE06": 5.0, "DD-PBE0": 4.9, "HISS": 4.0, "HSE06, relaxed": 5.3}, "range_in_decades": 1.3}, "400 °C": {"prefactor_THz": 14.0, "log10_of_the_rate_per_second": {"r²SCAN": 6.7, "HSE06": 6.8, "DD-PBE0": 6.7, "HISS": 6.0, "HSE06, relaxed": 7.0}, "range_in_decades": 1.0}}}]}, {"charge": "0", "start": {"vacant_O_site_in_the_perfect_film": {"its_metals_(and_how_many_O_each_has)": "Zn at 1.95 Å (5 O), Sn at 2.00 Å (5 O), Sn at 2.12 Å (6 O), Zn at 2.46 Å (5 O)", "Bader_charge_e": -1.3, "electron's_potential_energy_over_the_mean_at_O_eV": -0.25}, "trapped_electrons": {"of_the_highest_filled_level": "Sn with 4 O has 26% (and gains 0.98 e), Zn with 4 O has 5% (and gains 0.09 e)", "closest_of_those_metals": "Sn–Zn at 3.31 Å, against 3.67 in the perfect film"}}, "search": "12 relaxations at neighbouring places, 21 NEBs and 21 saddles", "ionising": "It can give electrons to the conduction band. In r²SCAN the lowest such way found has its top 0.82 eV over the start. That is only an upper bound, and has no rate, since the band lies well over its true edge at this k-point. That way is lower than any hop that was found at this charge, so in r²SCAN it would probably ionise first.", "hops": [{"hop": "the vacancy moves", "saddles_on_the_way": 3, "film's_change": {"furthest_move": "O by 2.98 Å", "move_over_0.5_Å": "2 O and 2 Zn", "bonds_broken": "2 Sn–O and 5 Zn–O", "bonds_made": "2 Sn–O and 2 Zn–O"}, "saddle": {"its_unstable_mode_moves_most": "Zn", "moving_O's_metals": "Zn at 1.81 Å (3 O), Sn at 1.95 Å (5 O), Zn at 2.00 Å (5 O)", "atoms_within_3.5_Å_of_the_moving_O_xyz": "O 0.00 0.00 0.00; Zn 1.13 1.38 -0.32; Sn -1.53 -0.58 1.07; Zn 0.84 -1.77 -0.40; O -1.19 -2.32 0.16; Zn -1.86 1.71 -1.02; O 2.61 -0.76 -0.42; O -2.91 0.30 -0.06; O 0.28 -1.85 -2.25; O -1.13 0.86 2.57; O 0.66 1.74 -2.35; O -0.89 2.86 0.42; O -1.75 0.45 -2.62; Zn 0.50 -0.02 3.20; Sn 0.15 -0.03 -3.30; O -0.04 -1.95 2.77; Zn -2.89 -0.88 -1.73; O 2.12 0.86 2.65", "imaginary_wavenumber_cm⁻¹": 70}, "end": {"trapped_electrons": {"of_the_highest_filled_level": "Sn with 4 O has 30% (and gains 0.99 e), Zn with 4 O has 4% (and gains 0.07 e)", "closest_of_those_metals": "Sn–Zn at 3.60 Å, against 3.76 in the perfect film"}, "metals_about_the_emptied_site": "SnZn3"}, "end_over_the_start_eV": {"r²SCAN": -0.08, "HSE06": -0.1, "DD-PBE0": -0.12, "HISS": -0.28, "HSE06, relaxed": -0.11}, "barrier_eV": {"r²SCAN": 1.2, "HSE06": 1.42, "DD-PBE0": 1.47, "HISS": 1.6, "HSE06, relaxed": 1.38}, "barrier's_range_across_methods": {"eV": 0.4, "percent_of_their_mean": 28}, "zero-point_change_eV": -0.03, "rates": {"100 °C": {"prefactor_THz": 83.0, "log10_of_the_rate_per_second": {"HSE06": -5.3, "DD-PBE0": -6.0, "HISS": -7.7, "HSE06, relaxed": -4.8}, "range_in_decades": 2.9}, "250 °C": {"prefactor_THz": 84.0, "log10_of_the_rate_per_second": {"HSE06": 0.2, "DD-PBE0": -0.3, "HISS": -1.5, "HSE06, relaxed": 0.6}, "range_in_decades": 2.1}, "400 °C": {"prefactor_THz": 84.0, "log10_of_the_rate_per_second": {"HSE06": 3.3, "DD-PBE0": 2.9, "HISS": 2.0, "HSE06, relaxed": 3.6}, "range_in_decades": 1.6}}, "notes": ["At the saddle, in r²SCAN, the highest filled level lies over the conduction edge or within 0.3 eV of it, so in a larger cell the band may take its electrons."]}], "notes": ["The search went on past any minimum in which its electrons stayed on the same two metals, or in the same lone pair of a Sn, Sb or Ge, and counted that as its own site."]}], "note_on_the_runs": "A run of rough relaxations has up to four, with the time of all and the steps of the longest.", "run_times": ["rough r²SCAN relaxations of a search, in our DFT code, 6 runs (153 atoms): 322 to 819 s each on 4 vCPUs (AMD EPYC, Intel Xeon).", "rough r²SCAN bands, with their saddles and descents, in our DFT code, 44 runs (153 atoms): 160 to 3,864 s each on 4 vCPUs (AMD EPYC, Intel Xeon).", "r²SCAN saddle search and single point, in our DFT code, 5 runs (153 atoms): 275 to 2,044 s each on 8 vCPUs (AMD EPYC, Intel Xeon).", "single points in HSE06, DD-PBE0, HISS, with the search for lower states, in our DFT code, 8 runs (153 atoms): 37 to 109 s each on one H100.", "r²SCAN relaxation and single point, in our DFT code, 4 runs (153 atoms): 163 to 488 s each on 8 vCPUs (AMD EPYC, Intel Xeon).", "HSE06 relaxation and single point, in our DFT code, 4 runs (153 atoms): 19 to 31 s each on one H100.", "the whole cell's rough r²SCAN force constants, by finite differences, in our DFT code, 7 runs (153 atoms): 133 to 168 s each on one H100.", "HSE06 saddle search and single point, in our DFT code, 3 runs (153 atoms): 27 to 42 s each on one H100.", "single points in r²SCAN, HSE06, DD-PBE0, HISS, with the search for lower states, in our DFT code, 2 runs (153 atoms): 39 to 42 s each on one H100."]}